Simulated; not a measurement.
{"series": "Local modes of F on a site of N paired with another defect, in wurtzite GaN", "what_changes": "the partner, with the pair's charge", "about": "These values are gathered from the members' own records, and the series may have further members that aren't given here. A pair of members is compared in the methods that have both. The methods disagree on it if two put it in opposite orders, each by more than any stated margin, and it's otherwise too close to tell if one is within that margin. Signs are counted likewise. A percentage is null where the mean size is within the margin. Agreement between methods doesn't show that they're right.", "quantities": [{"quantity": "the harmonic wavenumber of the highest local vibrational mode of the defect's light atoms and their neighbours, in cm⁻¹", "methods_and_checks": ["Plane-wave PAW DFT in VASP, by finite displacements, in cells of 64 to 224 sites. Each method relaxes the defect itself, on one fixed lattice. A mode counts as local only outside the host's phonon bands, so a defect with none may still vibrate faster than one whose mode lies in a gap between them. Another method's value is for the mode that is highest in r²SCAN, though it may not be that method's own highest. It's r²SCAN's value times their ratio, which may be from a smaller cell or fewer k-points. A small v is a vacancy. For modes of heavier atoms, r²SCAN passed a check against 45 measured lines in semiconductors, with none in an oxide. It found no mode for one. Its harmonic values of the rest were 2.0% off on average and 9% at worst, and its changes between defects in one host were 8% off, with the right sign in 269 of the 270 that were over 3%. HSE06 was about 2% off, and PBEsol and RPBE 3 to 4% too low."], "members": [{"member": "F_N–v_Ga(+1)", "note": "In r²SCAN no such mode was found. Its spin is undecided."}, {"member": "F_N–v_Ga(-1)", "note": "In r²SCAN no such mode was found."}, {"member": "F_N–v_Ga(0)", "note": "In r²SCAN no such mode was found."}, {"member": "F_N–F_N(+2)", "note": "In r²SCAN it lies in the gap between the host's phonon bands, from 342 to 538 cm⁻¹. The light atom with the largest share is F (59%), which is nearest to Ga at 2.02 Å and Ga at 2.07 Å.", "r²SCAN": 379.0, "HSE06": 372.0, "PBEsol": 363.0, "RPBE": 380.0}, {"member": "Ca_Ga–F_N(+1)", "note": "In r²SCAN it lies in the gap between the host's phonon bands, from 342 to 538 cm⁻¹. The light atom with the largest share is F (63%), which is nearest to Ga at 2.12 Å and Ga at 2.13 Å.", "r²SCAN": 413.0, "HSE06": 407.0, "PBEsol": 397.0, "RPBE": 409.0}, {"member": "F_N–Sc_Ga(+2)", "note": "In r²SCAN it lies in the gap between the host's phonon bands, from 342 to 538 cm⁻¹. The light atom with the largest share is F (60%), which is nearest to Sc at 2.09 Å and Ga at 2.18 Å.", "r²SCAN": 424.0, "HSE06": 422.0, "PBEsol": 414.0, "RPBE": 420.0}, {"member": "F_N–Mn_Ga(+1)", "note": "In r²SCAN no such mode was found."}, {"member": "F_N–Mn_Ga(+2)", "note": "In r²SCAN no such mode was found."}, {"member": "F_N–Fe_Ga(+1)", "note": "In r²SCAN no such mode was found."}, {"member": "F_N–Fe_Ga(+2)", "note": "In r²SCAN no such mode was found."}, {"member": "F_N–Zn_Ga(+1)", "note": "In r²SCAN no such mode was found."}, {"member": "F_N–Ge_Ga(+1)", "note": "In r²SCAN no such mode was found."}, {"member": "As_N–F_N(+2)", "note": "In r²SCAN no such mode was found."}, {"member": "Cd_Ga–F_N(+1)", "note": "In r²SCAN no such mode was found."}, {"member": "F_N–In_Ga(+2)", "note": "In r²SCAN no such mode was found."}, {"member": "F_N–Sn_Ga(+1)", "note": "In r²SCAN no such mode was found."}], "agreement": {"margin": 10.0, "all methods": {"on_each_member's_sign": {"agree": 3, "disagree": 0}, "on_each_pair's_order": {"agree": 3, "disagree": 0}}, "HSE06 against r²SCAN": {"on_each_member's_sign": {"agree": 3, "disagree": 0}, "on_each_pair's_order": {"agree": 3, "disagree": 0}, "mean_difference": -5.0, "mean_absolute_difference_as_percent_of_the_mean_size": 1.2, "mean_absolute_difference_in_changes_between_members_as_percent_of_their_mean_size": 11.1}, "PBEsol against r²SCAN": {"on_each_member's_sign": {"agree": 3, "disagree": 0}, "on_each_pair's_order": {"agree": 3, "disagree": 0}, "mean_difference": -14.0, "mean_absolute_difference_as_percent_of_the_mean_size": 3.5, "mean_absolute_difference_in_changes_between_members_as_percent_of_their_mean_size": 13.3}, "RPBE against r²SCAN": {"on_each_member's_sign": {"agree": 3, "disagree": 0}, "on_each_pair's_order": {"agree": 3, "disagree": 0}, "mean_difference": -2.33, "mean_absolute_difference_as_percent_of_the_mean_size": 0.7, "mean_absolute_difference_in_changes_between_members_as_percent_of_their_mean_size": 11.1}}}]}